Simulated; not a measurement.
{"material": "I4/mcm BaTe₂(112) on P-3m1 AgScSe₂(10-10)", "family": "junctions of semiconductors and insulators", "design": {"substrate": "AgScSe2", "film": "BaTe2", "fit": 1}, "method": "One abrupt interface between two stoichiometric slabs in vacuum, at 0 K, with the film strained to the substrate. Indices are on the axes of each space group's standard setting. Each crystal was relaxed beforehand in r²SCAN+rVV10 in VASP. The learned potential PET-MAD ranked its faces and endings, and with D3 chose the arrangement, and but for magnetic metals and some other magnets set the film's thinning and inner displacements and each slab's far face, which DFT holds as they are. r²SCAN+rVV10 in our DFT code (PAW, 480 eV, dipole correction) relaxed up to 6 Å on each side of the interface, and the same atoms of each slab alone, for up to three pairs of endings. The values are those of the pair with the highest work of separation less the cost of its two cuts, which is the potential's less what the bare slabs gain in DFT. Band edges are those of the unstrained bulk crystals in HSE06, plus any spin–orbit shift from r²SCAN in VASP, lined up by the atoms' potentials in each slab's middle, and followed to the interface along any field there.", "check_against_measurements": {"summary": "The valence offsets were compared with published measurements on 103 pairs, whatever face was measured, and the conduction offsets on 40, many of them derived from measured gaps. They were 0.91 and 0.93 eV off (root mean square). Half of the valence offsets were within 0.38 eV, but 19 missed by over 1 eV, and the worst by 3.9 eV. Sorted afterwards, those with a face that is said to be made neutral by a partly filled plane, or with a warning of a field, did no better than predicting no change, and those with a gap of over 6 eV were about 1.2 eV off. The work and the dipole are unchecked. About a fifth of the library was added after this comparison: most of its magnets, ordered alloys and semimetals, every crystal of over 24 atoms, and those with Pr, Nd or a noble gas.", "properties": {"valence offset": {"bar": "missed, with a mean error in a change of 0.92 eV, against a bar of 0.35 and 1.76 for predicting no change", "least_change_taken_as_resolved": "0.95 eV"}, "conduction offset": {"bar": "missed, with a mean error in a change of 0.70 eV, against a bar of 0.35 and 1.42 for predicting no change", "least_change_taken_as_resolved": "0.95 eV"}}}, "warnings": ["Nothing tests how far the two crystals would react in time, or whether this interface could be grown. Other faces, endings or oxygen contents can give very different values."], "substrate": {"formula": "AgScSe2", "space_group": "P-3m1", "lattice_lengths_A": [3.885, 3.885, 6.591], "face": "(10-10)", "cells_in_the_ending": 1, "outer_planes_before_relaxing": "Se, AgSc at 1.1 Å, Se at 2.2 Å", "on_the_relaxed_bare_face": "each element's outermost atom lies at a depth of 0.0 Å for Se, 1.2 Å for Ag and 1.2 Å for Sc", "hse06_gap_eV": 1.35, "r2scan_rvv10_gap_without_spin_orbit_coupling_eV": 0.91, "spin_orbit_coupling_included": true, "bare_ionisation_energy_eV": 5.8, "bare_electron_affinity_eV": 4.45}, "film": {"formula": "BaTe2", "space_group": "I4/mcm", "lattice_lengths_A": [7.206, 7.206, 8.941], "face": "(112)", "cells_in_the_ending": 1, "outer_planes_before_relaxing": "Te, Ba₂Te₂ at 0.9 Å, Te at 1.8 Å", "on_the_relaxed_bare_face": "each element's outermost atom lies at a depth of 0.0 Å for Te and 1.2 Å for Ba", "note": "The lattice lengths are the unstrained crystal's, and the bare levels the strained film's.", "hse06_gap_eV": 1.08, "r2scan_rvv10_gap_without_spin_orbit_coupling_eV": 0.75, "spin_orbit_coupling_included": true, "bare_ionisation_energy_eV": 3.94, "bare_electron_affinity_eV": 2.86}, "fit": "2 cells of BaTe₂(112) on 5 of AgScSe₂(10-10), with [11-1] along [0001], in 128.0 Å² and 224 atoms; the film is strained by −2.8% and −4.7% in the plane and +2.5% along its normal", "values": {"valence_offset_eV": 0.11, "conduction_offset_eV": -0.16, "work_of_separation_J_per_m2": 0.9, "shortest_distance_across_A": 2.84, "interface_dipole_eV": -1.74, "alignment": "between types I and II, as the two valence edges are nearly level"}, "standard_errors": {}, "definitions": {"valence_offset_eV": "The film's valence edge less the substrate's.", "conduction_offset_eV": "The film's conduction edge less the substrate's.", "work_of_separation_J_per_m2": "The energy to part the interface into two relaxed slabs, with the film still strained.", "shortest_distance_across_A": "The shortest distance between an atom of the substrate and one of the film.", "interface_dipole_eV": "How far joining raises the film's levels against the substrate's, from where a common vacuum level puts them."}, "search": ["the learned potential PET-MAD, with D3's dispersion, relaxed 32 placings, and has a work of separation of 0.91 J/m² for this one", "AgScSe₂ ends, before relaxing and in one cell of its face, in Se, AgSc at 1.1 Å, Se at 2.2 Å", "BaTe₂ ends, before relaxing and in one cell of its face, in Te, Ba₂Te₂ at 0.9 Å, Te at 1.8 Å"], "other_endings": [], "bonding": "shortest distance across 2.84 Å (Te–Ag, the film's atom first); contacts within 1.17 times their covalent radii and 0.7 Å of both atoms' shortest: Te–Ag 3.1 per nm² at 2.84–3.20 Å, Ba–Se 3.9 per nm² at 3.05–3.32 Å, Te–Sc 3.9 per nm² at 3.15–3.59 Å, Ba–Ag 0.8 per nm² at 3.77 Å", "structure": {"cell_A": [[0.0, 6.591, 0.0], [-19.425, 0.0, 0.0], [0.0, 0.0, 60.48]], "symbols": "Se Ag Sc Se Se Ag Sc Se Se Ag Sc Se Se Ag Sc Se Se Ag Sc Se Se Ag Sc Se Se Ag Sc Se Se Ag Sc Se Se Ag Sc Se Se Ag Sc Se Se Ag Sc Se Se Ag Sc Se Se Ag Sc Se Se Ag Sc Se Se Ag Sc Se Se Ag Sc Se Se Ag Sc Se Se Ag Sc Se Se Ag Sc Se Se Ag Sc Se Se Ag Sc Se Se Ag Sc Se Se Ag Sc Se Se Ag Sc Se Se Ag Sc Se Se Ag Sc Se Se Ag Sc Se Se Ag Sc Se Se Ag Sc Se Se Ag Sc Se Se Ag Sc Se Se Ag Sc Se Se Ag Sc Se Se Ag Sc Se Se Ag Sc Se Te Ba Ba Te Te Te Te Ba Ba Te Te Te Te Ba Ba Te Te Te Te Ba Ba Te Te Te Te Ba Ba Te Te Te Te Ba Ba Te Te Te Te Ba Ba Te Te Te Te Ba Ba Te Te Te Te Ba Ba Te Te Te Te Ba Ba Te Te Te Te Ba Ba Te Te Te Te Ba Ba Te Te Te Te Ba Ba Te Te Te Te Ba Ba Te Te Te", "substrate_atoms": 140, "positions_from_the_learned_potential_A": [[-13.6, 1.6, 6.8], [-15.54, 6.53, 8.04], [-15.54, 2.93, 7.98], [-13.6, 4.68, 8.89], [-15.54, 1.69, 10.28], [-13.6, 6.48, 11.21], [-13.6, 3.29, 11.28], [-15.54, 4.83, 12.39], [-13.6, 1.76, 13.51], [-15.54, 0.0, 14.63], [-15.54, 3.3, 14.63], [-13.6, 4.83, 15.75], [-15.54, 1.76, 16.87], [-13.6, 0.0, 18.0], [-13.6, 3.3, 18.0], [-11.66, 4.83, 19.12], [-13.6, 1.76, 20.24], [-15.54, 0.0, 21.36], [-15.54, 3.3, 21.36], [-13.6, 4.83, 22.48], [-15.54, 1.76, 23.6], [-13.61, 0.07, 24.82], [-13.61, 3.35, 24.72], [-11.65, 4.91, 25.81], [-13.6, 1.95, 27.0], [-15.52, 0.38, 28.47], [-15.51, 3.56, 28.1], [-13.63, 5.15, 29.23], [-9.71, 1.6, 6.8], [-11.66, 6.53, 8.04], [-11.66, 2.93, 7.98], [-9.71, 4.68, 8.89], [-11.66, 1.69, 10.28], [-9.71, 6.48, 11.21], [-9.71, 3.29, 11.28], [-11.66, 4.83, 12.39], [-9.71, 1.76, 13.51], [-11.66, 0.0, 14.63], [-11.66, 3.3, 14.63], [-9.71, 4.83, 15.75], [-11.66, 1.76, 16.87], [-9.71, 0.0, 18.0], [-9.71, 3.3, 18.0], [-7.77, 4.83, 19.12], [-9.71, 1.76, 20.24], [-11.66, 0.0, 21.36], [-11.66, 3.3, 21.36], [-9.71, 4.83, 22.48], [-11.66, 1.76, 23.6], [-9.72, 0.05, 24.76], [-9.75, 3.31, 24.71], [-7.78, 4.81, 25.79], [-9.78, 1.88, 27.03], [-11.69, 0.2, 28.18], [-11.73, 3.55, 28.11], [-9.68, 4.99, 29.19], [-5.83, 1.6, 6.8], [-7.77, 6.53, 8.04], [-7.77, 2.93, 7.98], [-5.83, 4.68, 8.89], [-7.77, 1.69, 10.28], [-5.83, 6.48, 11.21], [-5.83, 3.29, 11.28], [-7.77, 4.83, 12.39], [-5.83, 1.76, 13.51], [-7.77, 0.0, 14.63], [-7.77, 3.3, 14.63], [-5.83, 4.83, 15.75], [-7.77, 1.76, 16.87], [-5.83, 0.0, 18.0], [-5.83, 3.3, 18.0], [-3.89, 4.83, 19.12], [-5.83, 1.76, 20.24], [-7.77, 0.0, 21.36], [-7.77, 3.3, 21.36], [-5.83, 4.83, 22.48], [-7.77, 1.76, 23.6], [-5.81, 0.05, 24.84], [-5.8, 3.29, 24.73], [-3.89, 4.84, 25.8], [-5.84, 1.83, 27.11], [-7.8, 0.06, 27.91], [-7.82, 3.45, 28.09], [-5.81, 4.96, 29.1], [-1.94, 1.6, 6.8], [-3.89, 6.53, 8.04], [-3.89, 2.93, 7.98], [-1.94, 4.68, 8.89], [-3.89, 1.69, 10.28], [-1.94, 6.48, 11.21], [-1.94, 3.29, 11.28], [-3.89, 4.83, 12.39], [-1.94, 1.76, 13.51], [-3.89, 0.0, 14.63], [-3.89, 3.3, 14.63], [-1.94, 4.83, 15.75], [-3.89, 1.76, 16.87], [-1.94, 0.0, 18.0], [-1.94, 3.3, 18.0], [-0.0, 4.83, 19.12], [-1.94, 1.76, 20.24], [-3.89, 0.0, 21.36], [-3.89, 3.3, 21.36], [-1.94, 4.83, 22.48], [-3.89, 1.76, 23.6], [-1.96, 0.02, 24.79], [-1.96, 3.29, 24.71], [-19.41, 4.78, 25.74], [-1.95, 1.82, 27.0], [-3.92, 0.3, 28.67], [-3.84, 3.49, 28.1], [-1.85, 5.01, 28.94], [-17.48, 1.6, 6.8], [-0.0, 6.53, 8.04], [-0.0, 2.93, 7.98], [-17.48, 4.68, 8.89], [-0.0, 1.69, 10.28], [-17.48, 6.48, 11.21], [-17.48, 3.29, 11.28], [-19.43, 4.83, 12.39], [-17.48, 1.76, 13.51], [-19.43, 0.0, 14.63], [-19.43, 3.3, 14.63], [-17.48, 4.83, 15.75], [-19.43, 1.76, 16.87], [-17.48, 0.0, 18.0], [-17.48, 3.3, 18.0], [-15.54, 4.83, 19.12], [-17.48, 1.76, 20.24], [-19.43, 0.0, 21.36], [-19.43, 3.3, 21.36], [-17.48, 4.83, 22.48], [-19.43, 1.76, 23.6], [-17.48, 0.04, 24.76], [-17.44, 3.3, 24.7], [-15.54, 4.9, 25.79], [-17.41, 1.84, 27.0], [-19.39, 0.07, 27.78], [-19.38, 3.36, 28.06], [-17.53, 4.98, 29.01], [-18.91, 5.56, 53.68], [-6.84, 1.16, 52.38], [-1.81, 1.21, 52.4], [-5.71, 4.47, 52.53], [-2.93, 4.53, 52.57], [-18.88, 3.71, 51.61], [-4.33, 1.89, 50.07], [-1.93, 4.21, 49.07], [-6.72, 4.2, 49.06], [-0.85, 0.92, 49.05], [-17.51, 0.91, 49.02], [-4.33, 6.53, 48.08], [-18.88, 4.78, 46.59], [-6.77, 0.48, 45.6], [-1.87, 0.52, 45.62], [-5.7, 3.77, 45.62], [-2.94, 3.83, 45.6], [-18.9, 2.81, 44.63], [-4.31, 1.06, 43.14], [-1.91, 3.35, 42.15], [-6.72, 3.38, 42.18], [-0.84, 0.04, 42.17], [-17.51, 0.1, 42.16], [-4.33, 5.68, 41.19], [-18.88, 3.92, 39.7], [-6.77, 6.22, 38.71], [-1.87, 6.25, 38.73], [-5.7, 2.91, 38.73], [-2.94, 2.97, 38.71], [-18.9, 1.95, 37.74], [-4.31, 0.2, 36.25], [-1.96, 2.65, 35.33], [-6.71, 2.56, 35.39], [-0.88, 5.96, 35.33], [-17.54, 5.89, 35.24], [-4.44, 4.83, 34.21], [-18.94, 3.25, 32.78], [-6.97, 5.63, 31.92], [-1.9, 5.66, 31.94], [-5.78, 2.31, 32.05], [-3.3, 2.07, 30.83], [-19.04, 1.49, 30.61], [-9.19, 5.56, 53.68], [-16.55, 1.16, 52.38], [-11.52, 1.21, 52.4], [-15.42, 4.47, 52.53], [-12.65, 4.53, 52.57], [-9.17, 3.71, 51.61], [-14.04, 1.89, 50.07], [-11.64, 4.21, 49.07], [-16.43, 4.2, 49.06], [-10.56, 0.92, 49.05], [-7.8, 0.91, 49.02], [-14.04, 6.53, 48.08], [-9.17, 4.78, 46.59], [-16.48, 0.48, 45.6], [-11.58, 0.52, 45.62], [-15.41, 3.77, 45.62], [-12.66, 3.83, 45.6], [-9.18, 2.81, 44.63], [-14.02, 1.06, 43.14], [-11.62, 3.35, 42.15], [-16.44, 3.38, 42.18], [-10.56, 0.04, 42.17], [-7.8, 0.1, 42.16], [-14.04, 5.68, 41.19], [-9.17, 3.92, 39.7], [-16.48, 6.22, 38.71], [-11.58, 6.25, 38.73], [-15.41, 2.91, 38.73], [-12.66, 2.97, 38.71], [-9.18, 1.95, 37.74], [-14.02, 0.2, 36.25], [-11.61, 2.59, 35.34], [-16.49, 2.58, 35.28], [-10.58, 5.9, 35.29], [-7.82, 5.87, 35.36], [-14.03, 4.83, 34.22], [-9.14, 3.18, 32.95], [-16.44, 5.61, 31.79], [-11.52, 5.46, 31.76], [-15.23, 2.16, 30.8], [-12.31, 2.05, 30.73], [-9.15, 1.51, 30.73]], "relaxed_positions_A": [[-13.6, 1.6, 6.8], [-15.54, 6.53, 8.04], [-15.54, 2.93, 7.98], [-13.6, 4.68, 8.89], [-15.54, 1.69, 10.28], [-13.6, 6.48, 11.21], [-13.6, 3.29, 11.28], [-15.54, 4.83, 12.39], [-13.6, 1.76, 13.51], [-15.54, 0.0, 14.63], [-15.54, 3.3, 14.63], [-13.6, 4.83, 15.75], [-15.54, 1.76, 16.87], [-13.6, 0.0, 18.0], [-13.6, 3.3, 18.0], [-11.66, 4.83, 19.12], [-13.6, 1.76, 20.24], [-15.54, 0.0, 21.36], [-15.54, 3.3, 21.36], [-13.6, 4.83, 22.48], [-15.54, 1.76, 23.6], [-13.6, 0.09, 24.84], [-13.61, 3.36, 24.71], [-11.65, 4.92, 25.8], [-13.61, 1.96, 27.01], [-15.52, 0.42, 28.51], [-15.52, 3.6, 28.06], [-13.64, 5.15, 29.2], [-9.71, 1.6, 6.8], [-11.66, 6.53, 8.04], [-11.66, 2.93, 7.98], [-9.71, 4.68, 8.89], [-11.66, 1.69, 10.28], [-9.71, 6.48, 11.21], [-9.71, 3.29, 11.28], [-11.66, 4.83, 12.39], [-9.71, 1.76, 13.51], [-11.66, 0.0, 14.63], [-11.66, 3.3, 14.63], [-9.71, 4.83, 15.75], [-11.66, 1.76, 16.87], [-9.71, 0.0, 18.0], [-9.71, 3.3, 18.0], [-7.77, 4.83, 19.12], [-9.71, 1.76, 20.24], [-11.66, 0.0, 21.36], [-11.66, 3.3, 21.36], [-9.71, 4.83, 22.48], [-11.66, 1.76, 23.6], [-9.71, 0.06, 24.77], [-9.75, 3.31, 24.7], [-7.78, 4.84, 25.79], [-9.78, 1.88, 27.03], [-11.72, 0.25, 28.24], [-11.72, 3.56, 28.08], [-9.67, 4.99, 29.17], [-5.83, 1.6, 6.8], [-7.77, 6.53, 8.04], [-7.77, 2.93, 7.98], [-5.83, 4.68, 8.89], [-7.77, 1.69, 10.28], [-5.83, 6.48, 11.21], [-5.83, 3.29, 11.28], [-7.77, 4.83, 12.39], [-5.83, 1.76, 13.51], [-7.77, 0.0, 14.63], [-7.77, 3.3, 14.63], [-5.83, 4.83, 15.75], [-7.77, 1.76, 16.87], [-5.83, 0.0, 18.0], [-5.83, 3.3, 18.0], [-3.89, 4.83, 19.12], [-5.83, 1.76, 20.24], [-7.77, 0.0, 21.36], [-7.77, 3.3, 21.36], [-5.83, 4.83, 22.48], [-7.77, 1.76, 23.6], [-5.8, 0.07, 24.86], [-5.81, 3.3, 24.71], [-3.9, 4.86, 25.78], [-5.83, 1.83, 27.1], [-7.79, 0.1, 27.97], [-7.8, 3.46, 28.04], [-5.8, 4.95, 29.08], [-1.94, 1.6, 6.8], [-3.89, 6.53, 8.04], [-3.89, 2.93, 7.98], [-1.94, 4.68, 8.89], [-3.89, 1.69, 10.28], [-1.94, 6.48, 11.21], [-1.94, 3.29, 11.28], [-3.89, 4.83, 12.39], [-1.94, 1.76, 13.51], [-3.89, 0.0, 14.63], [-3.89, 3.3, 14.63], [-1.94, 4.83, 15.75], [-3.89, 1.76, 16.87], [-1.94, 0.0, 18.0], [-1.94, 3.3, 18.0], [0.0, 4.83, 19.12], [-1.94, 1.76, 20.24], [-3.89, 0.0, 21.36], [-3.89, 3.3, 21.36], [-1.94, 4.83, 22.48], [-3.89, 1.76, 23.6], [-1.96, 0.03, 24.8], [-1.96, 3.3, 24.69], [-19.41, 4.8, 25.71], [-1.96, 1.82, 27.0], [-3.92, 0.35, 28.72], [-3.83, 3.51, 28.06], [-1.85, 5.02, 28.88], [-17.48, 1.6, 6.8], [-0.0, 6.53, 8.04], [-0.0, 2.93, 7.98], [-17.48, 4.68, 8.89], [-0.0, 1.69, 10.28], [-17.48, 6.48, 11.21], [-17.48, 3.29, 11.28], [-19.43, 4.83, 12.39], [-17.48, 1.76, 13.51], [-19.43, 0.0, 14.63], [-19.43, 3.3, 14.63], [-17.48, 4.83, 15.75], [-19.43, 1.76, 16.87], [-17.48, 0.0, 18.0], [-17.48, 3.3, 18.0], [-15.54, 4.83, 19.12], [-17.48, 1.76, 20.24], [-19.43, 0.0, 21.36], [-19.43, 3.3, 21.36], [-17.48, 4.83, 22.48], [-19.43, 1.76, 23.6], [-17.49, 0.06, 24.77], [-17.44, 3.31, 24.68], [-15.54, 4.92, 25.77], [-17.39, 1.85, 27.0], [-19.38, 0.11, 27.75], [-19.39, 3.39, 28.01], [-17.55, 5.0, 28.98], [-18.93, 5.55, 53.67], [-6.87, 1.15, 52.36], [-1.84, 1.2, 52.39], [-5.73, 4.46, 52.51], [-2.96, 4.52, 52.55], [-18.9, 3.7, 51.59], [-4.35, 1.88, 50.06], [-1.95, 4.21, 49.05], [-6.74, 4.19, 49.04], [-0.87, 0.92, 49.03], [-17.54, 0.91, 49.01], [-4.35, 6.53, 48.06], [-18.9, 4.78, 46.58], [-6.79, 0.48, 45.59], [-1.89, 0.51, 45.61], [-5.72, 3.76, 45.6], [-2.97, 3.82, 45.59], [-18.92, 2.81, 44.62], [-4.33, 1.05, 43.13], [-1.93, 3.35, 42.14], [-6.75, 3.38, 42.16], [-0.87, 0.04, 42.16], [-17.54, 0.1, 42.14], [-4.35, 5.67, 41.17], [-18.9, 3.92, 39.68], [-6.79, 6.21, 38.69], [-1.89, 6.24, 38.72], [-5.72, 2.9, 38.71], [-2.97, 2.97, 38.7], [-18.92, 1.95, 37.73], [-4.33, 0.19, 36.24], [-2.0, 2.6, 35.28], [-6.72, 2.56, 35.4], [-0.91, 5.92, 35.33], [-17.56, 5.86, 35.23], [-4.49, 4.79, 34.17], [-18.93, 3.21, 32.78], [-6.97, 5.66, 31.88], [-1.92, 5.59, 31.89], [-5.69, 2.36, 32.1], [-3.23, 2.07, 30.87], [-19.01, 1.44, 30.61], [-9.22, 5.55, 53.67], [-16.58, 1.15, 52.36], [-11.55, 1.2, 52.39], [-15.45, 4.46, 52.51], [-12.67, 4.52, 52.55], [-9.19, 3.7, 51.59], [-14.07, 1.88, 50.06], [-11.66, 4.21, 49.05], [-16.45, 4.19, 49.04], [-10.59, 0.92, 49.03], [-7.83, 0.91, 49.01], [-14.06, 6.53, 48.06], [-9.19, 4.78, 46.58], [-16.5, 0.48, 45.59], [-11.6, 0.51, 45.61], [-15.44, 3.76, 45.6], [-12.68, 3.82, 45.59], [-9.21, 2.81, 44.62], [-14.05, 1.05, 43.13], [-11.65, 3.35, 42.14], [-16.46, 3.38, 42.16], [-10.58, 0.04, 42.16], [-7.82, 0.1, 42.14], [-14.06, 5.67, 41.17], [-9.19, 3.92, 39.68], [-16.5, 6.21, 38.69], [-11.6, 6.24, 38.72], [-15.44, 2.9, 38.71], [-12.68, 2.97, 38.7], [-9.21, 1.95, 37.73], [-14.05, 0.19, 36.24], [-11.63, 2.55, 35.27], [-16.5, 2.55, 35.25], [-10.61, 5.86, 35.29], [-7.84, 5.87, 35.36], [-14.05, 4.82, 34.21], [-9.11, 3.18, 32.95], [-16.44, 5.61, 31.76], [-11.52, 5.46, 31.73], [-15.23, 2.18, 30.86], [-12.36, 2.05, 30.8], [-9.13, 1.5, 30.74]], "largest_force_eV_per_A": 0.042}, "run_times": ["structure search with the learned potential PET-MAD and D3 (224 atoms): 451 s on 16 vCPUs (AMD EPYC).", "r²SCAN+rVV10 potentials and edges of a bulk crystal in our DFT code, 2 runs (4 to 6 atoms): 3 to 13 s each on 16 vCPUs (AMD EPYC, Intel Xeon).", "HSE06 band edges of a bulk crystal in our DFT code, 2 runs (4 to 6 atoms): 14 to 25 s each on 16 vCPUs (AMD EPYC).", "r²SCAN+rVV10 relaxation of a slab in our DFT code (224 atoms): 1,232 s on 60 vCPUs (Intel Xeon).", "r²SCAN+rVV10 single point of a slab in our DFT code (224 atoms): 396 s on 60 vCPUs (Intel Xeon).", "r²SCAN+rVV10 relaxation of a slab in our DFT code, 2 runs (84 to 140 atoms): 338 to 693 s each on 16 vCPUs (Intel Xeon).", "r²SCAN+rVV10 single point of a slab in our DFT code, 2 runs (84 to 140 atoms): 126 to 282 s each on 16 vCPUs (Intel Xeon)."]}